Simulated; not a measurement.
{"series": "Paramagnetic pairs with a vacancy of O in Hf₀.₅Zr₀.₅O₂ in hafnia's polar orthorhombic form, with Hf and Zr in alternate (001) planes, at the charge -2", "what_changes": "its partner (a small v is a vacancy)", "about": "These values are gathered from the members' own records, and the series may have further members that aren't given here. A pair of members is compared in the methods that have both. The methods disagree on it if two put it in opposite orders, each by more than any stated margin, and it's otherwise too close to tell if one is within that margin. Signs are counted likewise. A percentage is null where the mean size is within the margin. Agreement between methods doesn't show that they're right.", "quantities": [{"quantity": "the principal hyperfine coupling of ¹⁷⁷Hf, for the shell and along the axis where it's largest in HSE06, in MHz", "methods_and_checks": ["These are calculated by DFT in VASP, in HSE06, a dielectric-dependent PBE0, r²SCAN and PBEsol, all at HSE06's static structure, with no spin–orbit coupling. Even in the hybrids, a small isotropic part can be off by tens of per cent or more for that reason, as each record's tests on radicals show. Each cell has one k-point. For the same spin density a coupling goes as 1/S. Against measured couplings, HSE06's median error in size was 7% for nuclei other than transition-metal guests' own, which passed our check, and 39% for those, which missed it: d³ and d⁵ ions were too small, and the d⁷ and d⁸ ions of Co, Ni and Cu too large."], "members": [{"member": "Ga_Hf, S = 1/2", "note": "on site 2 of O's 4 kinds (2 Hf and 1 Zr at a mean 2.11 Å in the crystal); a small coupling of Zr is rough; the PAW file's error in its metal's a is large", "HSE06": 5.41, "DD-PBE0": 7.53, "r²SCAN": 3.95}, {"member": "H_i, S = 1/2", "note": "on site 1 of O's 4 kinds (1 Hf and 2 Zr at a mean 2.11 Å in the crystal); a small coupling of Zr is rough; the PAW file's error in its metal's a is large", "HSE06": 18.9, "DD-PBE0": 18.9, "r²SCAN": 19.8, "PBEsol": 18.7}, {"member": "La_Hf, S = 1/2", "note": "on site 2 of O's 4 kinds (2 Hf and 1 Zr at a mean 2.11 Å in the crystal); a small coupling of Zr is rough; the PAW file's error in its metal's a is large", "HSE06": -29.0, "DD-PBE0": -28.4, "r²SCAN": -35.9, "PBEsol": -18.8}, {"member": "Ta_Hf, S = 1/2", "note": "on site 1 of O's 4 kinds (1 Hf and 2 Zr at a mean 2.11 Å in the crystal); a small coupling of Zr is rough; the PAW file's error in its metal's a is large", "HSE06": 7.0, "DD-PBE0": 6.72, "r²SCAN": 6.15, "PBEsol": 5.26}]}, {"quantity": "the principal hyperfine coupling of ¹⁷O, for the shell and along the axis where it's largest in HSE06, in MHz", "methods_and_checks": ["These are calculated by DFT in VASP, in HSE06, a dielectric-dependent PBE0, r²SCAN and PBEsol, all at HSE06's static structure, with no spin–orbit coupling. Even in the hybrids, a small isotropic part can be off by tens of per cent or more for that reason, as each record's tests on radicals show. Each cell has one k-point. For the same spin density a coupling goes as 1/S. Against measured couplings, HSE06's median error in size was 7% for nuclei other than transition-metal guests' own, which passed our check, and 39% for those, which missed it: d³ and d⁵ ions were too small, and the d⁷ and d⁸ ions of Co, Ni and Cu too large."], "members": [{"member": "Ga_Hf, S = 1/2", "note": "on site 2 of O's 4 kinds (2 Hf and 1 Zr at a mean 2.11 Å in the crystal); a small coupling of Zr is rough; the PAW file's error in its metal's a is large", "HSE06": -20.8, "DD-PBE0": -20.6, "r²SCAN": -22.5, "PBEsol": -18.2}, {"member": "H_i, S = 1/2", "note": "on site 1 of O's 4 kinds (1 Hf and 2 Zr at a mean 2.11 Å in the crystal); a small coupling of Zr is rough; the PAW file's error in its metal's a is large", "HSE06": -18.9, "DD-PBE0": -18.7, "r²SCAN": -21.9, "PBEsol": -17.5}, {"member": "La_Hf, S = 1/2", "note": "on site 2 of O's 4 kinds (2 Hf and 1 Zr at a mean 2.11 Å in the crystal); a small coupling of Zr is rough; the PAW file's error in its metal's a is large", "HSE06": -14.8, "DD-PBE0": -14.4, "r²SCAN": -17.4, "PBEsol": -10.2}, {"member": "Ta_Hf, S = 1/2", "note": "on site 1 of O's 4 kinds (1 Hf and 2 Zr at a mean 2.11 Å in the crystal); a small coupling of Zr is rough; the PAW file's error in its metal's a is large", "HSE06": -14.1, "DD-PBE0": -14.1, "r²SCAN": -18.3, "PBEsol": -12.2}], "agreement": {"margin": 1.0, "all methods": {"on_each_member's_sign": {"agree": 4, "disagree": 0}, "on_each_pair's_order": {"agree": 4, "disagree": 0, "too_close_to_tell": 2}}, "DD-PBE0 against HSE06": {"on_each_member's_sign": {"agree": 4, "disagree": 0}, "on_each_pair's_order": {"agree": 5, "disagree": 0, "too_close_to_tell": 1}, "mean_difference": 0.2, "mean_absolute_difference_as_percent_of_the_mean_size": 1.2, "mean_absolute_difference_in_changes_between_members_as_percent_of_their_mean_size": 5.0}, "r²SCAN against HSE06": {"on_each_member's_sign": {"agree": 4, "disagree": 0}, "on_each_pair's_order": {"agree": 4, "disagree": 0, "too_close_to_tell": 2}, "mean_difference": -2.87, "mean_absolute_difference_as_percent_of_the_mean_size": 16.8, "mean_absolute_difference_in_changes_between_members_as_percent_of_their_mean_size": 32.6}, "PBEsol against HSE06": {"on_each_member's_sign": {"agree": 4, "disagree": 0}, "on_each_pair's_order": {"agree": 4, "disagree": 0, "too_close_to_tell": 2}, "mean_difference": 2.63, "mean_absolute_difference_as_percent_of_the_mean_size": 15.3, "mean_absolute_difference_in_changes_between_members_as_percent_of_their_mean_size": 42.6}}}, {"quantity": "the principal hyperfine coupling of ⁹¹Zr, for the shell and along the axis where it's largest in HSE06, in MHz", "methods_and_checks": ["These are calculated by DFT in VASP, in HSE06, a dielectric-dependent PBE0, r²SCAN and PBEsol, all at HSE06's static structure, with no spin–orbit coupling. Even in the hybrids, a small isotropic part can be off by tens of per cent or more for that reason, as each record's tests on radicals show. Each cell has one k-point. For the same spin density a coupling goes as 1/S. Against measured couplings, HSE06's median error in size was 7% for nuclei other than transition-metal guests' own, which passed our check, and 39% for those, which missed it: d³ and d⁵ ions were too small, and the d⁷ and d⁸ ions of Co, Ni and Cu too large."], "members": [{"member": "Ga_Hf, S = 1/2", "note": "on site 2 of O's 4 kinds (2 Hf and 1 Zr at a mean 2.11 Å in the crystal); a small coupling of Zr is rough; the PAW file's error in its metal's a is large", "HSE06": 46.2, "DD-PBE0": 50.7, "r²SCAN": 37.4, "PBEsol": 40.1}, {"member": "H_i, S = 1/2", "note": "on site 1 of O's 4 kinds (1 Hf and 2 Zr at a mean 2.11 Å in the crystal); a small coupling of Zr is rough; the PAW file's error in its metal's a is large", "HSE06": -82.8, "DD-PBE0": -75.8, "r²SCAN": -86.9, "PBEsol": -94.0}, {"member": "La_Hf, S = 1/2", "note": "on site 2 of O's 4 kinds (2 Hf and 1 Zr at a mean 2.11 Å in the crystal); a small coupling of Zr is rough; the PAW file's error in its metal's a is large", "HSE06": 37.5, "DD-PBE0": 38.5, "r²SCAN": 30.2, "PBEsol": 28.6}, {"member": "Ta_Hf, S = 1/2", "note": "on site 1 of O's 4 kinds (1 Hf and 2 Zr at a mean 2.11 Å in the crystal); a small coupling of Zr is rough; the PAW file's error in its metal's a is large", "HSE06": -34.8, "DD-PBE0": -33.8, "PBEsol": -36.7}]}]}